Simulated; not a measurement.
{"material": "P4/mmm TaRu(101) on F-43m CdSe(110)", "family": "metals on semiconductors and insulators", "design": {"substrate": "CdSe F-43m", "film": "TaRu", "fit": 1}, "method": "One abrupt interface between two stoichiometric slabs in vacuum, at 0 K, with the film strained to the substrate. Indices are on the axes of each space group's standard setting. Each crystal was relaxed beforehand in r²SCAN+rVV10 in VASP. The learned potential PET-MAD ranked its faces and endings, and with D3 chose the arrangement, and but for magnetic metals and some other magnets set the film's thinning and inner displacements and each slab's far face, which DFT holds as they are. r²SCAN+rVV10 in our DFT code (PAW, 480 eV, dipole correction) relaxed up to 6 Å on each side of the interface, and the same atoms of each slab alone, for up to three pairs of endings. The values are those of the pair with the highest work of separation less the cost of its two cuts, which is the potential's less what the bare slabs gain in DFT. Band edges are those of the unstrained bulk crystals in HSE06, plus any spin–orbit shift from r²SCAN in VASP, lined up by the atoms' potentials in each slab's middle, and followed to the interface along any field there.", "check_against_measurements": {"summary": "The barriers were compared with published measurements on 249 pairs, whatever face was measured and with a pair's two barriers related by its measured gap, and were 0.45 eV off for electrons and 0.53 for holes (root mean square), with the largest misses on wide gaps. Their differences between two substrates under one metal beat predicting none, though for electrons only narrowly without the gaps of over 5 eV, but those between two metals on one substrate didn't: they were 0.44 eV off against 0.38, though 70% of those measured at 0.2 eV or more had the right sign. The works were compared with those of 62 pairs, mostly from liquid drops on ceramics or glass and then raised by 28% (the median by which the solid metals' calculated surface energies exceed their liquids' measured surface tensions), and were 0.76 J/m² too high on average, most of all on nitrides, SiC and diamond, and their differences were worse than predicting none (1.04 against 0.54 J/m²). The dipole is unchecked. Where two metals' barriers were calculated to differ by 0.65 eV or more, the measured difference was typically a third of that, so a ranking of metals is the calculation's, and may not hold in real contacts. The 25 electron barriers that were calculated at 0.6 eV or less, with 1.5 eV or more for holes, were 0.5 eV too low on average. About a fifth of the library was added after this comparison: most of its magnets, ordered alloys and semimetals, every crystal of over 24 atoms, and those with Pr, Nd or a noble gas. Eleven electron barriers with those metals, seven of them Cr's, were then 0.77 eV off, or 0.43 without Cr on BN, which was 2.2 eV too low. Three more were stopped unfinished.", "properties": {"electron barrier": {"bar": "missed, with an error in a change of substrate of 0.63 eV, against a bar of 0.40 and 1.31 for predicting no change", "least_change_taken_as_resolved": "0.65 eV"}, "hole barrier": {"bar": "missed, with an error in a change of substrate of 0.80 eV, against a bar of 0.40 and 1.71 for predicting no change", "least_change_taken_as_resolved": "0.8 eV"}}, "failed": {"a barrier's change between two metals on one substrate": "an error of 0.44 eV, against a bar of 0.40 and 0.38 for predicting no change", "work of separation": "an error in a change of 1.04 J/m², against a bar of 0.45 and 0.54 for predicting no change"}}, "known_limit": "Against measurements of liquid metals on crystals with a gap, this method's works of separation did worse than predicting no change. They are those of ideal, clean faces, and can be many times the measured ones, above all on diamond, SiC and nitrides. Our DFT code often warns that a k-mesh, which is shifted off Γ, lacks the crystal's symmetry. For 107 bulk crystals with that warning, the HSE06 gaps were within 0.1 eV of VASP's. Its effect on the slabs is untested.", "warnings": ["Nothing tests how far the two crystals would react in time, or whether this interface could be grown. Other faces, endings or oxygen contents can give very different values."], "caution": "Some of these results are doubtful; see the notes after them.", "substrate": {"formula": "CdSe", "space_group": "F-43m", "lattice_lengths_A": [6.111, 6.111, 6.111], "face": "(110)", "cells_in_the_ending": 1, "outer_planes_before_relaxing": "CdSe, CdSe at 2.2 Å", "on_the_relaxed_bare_face": "each element's outermost atom lies at a depth of 0.0 Å for Se and 0.7 Å for Cd", "hse06_gap_eV": 1.39, "r2scan_rvv10_gap_without_spin_orbit_coupling_eV": 1.01, "spin_orbit_coupling_included": true, "bare_ionisation_energy_eV": 6.18, "bare_electron_affinity_eV": 4.79}, "film": {"formula": "TaRu", "space_group": "P4/mmm", "lattice_lengths_A": [3.042, 3.042, 3.378], "face": "(101)", "cells_in_the_ending": 1, "outer_planes_before_relaxing": "TaRu, TaRu at 2.3 Å", "on_the_relaxed_bare_face": "each element's outermost atom lies at a depth of 0.0 Å for Ta and 0.3 Å for Ru", "note": "The lattice lengths are the unstrained crystal's, and the bare levels the strained film's.", "bare_work_function_eV": 4.62}, "fit": "2 cells of TaRu(101) on 1 of CdSe(110), with [10-1] along [1-10], in 26.4 Å² and 46 atoms; the film is strained by +0.4% and −4.9% in the plane and +2.5% along its normal", "values": {"electron_barrier_eV": -0.4, "hole_barrier_eV": 1.79, "work_of_separation_J_per_m2": 1.83, "shortest_distance_across_A": 2.58, "interface_dipole_eV": 0.23}, "standard_errors": {"electron_barrier_eV": 0.4, "hole_barrier_eV": 0.4, "interface_dipole_eV": 0.4}, "definitions": {"electron_barrier_eV": "The substrate's conduction edge less the Fermi level.", "hole_barrier_eV": "The Fermi level less the substrate's valence edge.", "work_of_separation_J_per_m2": "The energy to part the interface into two relaxed slabs, with the film still strained.", "shortest_distance_across_A": "The shortest distance between an atom of the substrate and one of the film.", "interface_dipole_eV": "How far joining raises the film's levels against the substrate's, from where a common vacuum level puts them.", "standard_errors": "Rough allowances for tied endings, a field in a slab, charge in r²SCAN's bands or a semimetal's gap on the k-mesh. They aren't statistical, and leave out the method's own error."}, "search": ["the learned potential PET-MAD, with D3's dispersion, relaxed 32 placings, and has a work of separation of 2.17 J/m² for this one", "CdSe ends, before relaxing and in one cell of its face, in CdSe, CdSe at 2.2 Å", "TaRu ends, before relaxing and in one cell of its face, in TaRu, TaRu at 2.3 Å"], "other_endings": [], "bonding": "shortest distance across 2.58 Å (Ru–Cd, the film's atom first); contacts within 1.17 times their covalent radii and 0.7 Å of both atoms' shortest: Ru–Cd 3.8 per nm² at 2.58 Å, Ru–Se 3.8 per nm² at 2.64 Å, Ta–Se 7.6 per nm² at 2.66–2.68 Å, Ta–Cd 3.8 per nm² at 3.20 Å", "structure": {"cell_A": [[4.321, 0.0, 0.0], [0.0, 6.111, 0.0], [0.0, 0.0, 50.4]], "symbols": "Cd Se Cd Se Cd Se Cd Se Cd Se Cd Se Cd Se Cd Se Cd Se Cd Se Cd Se Ta Ru Ta Ru Ta Ru Ta Ru Ta Ru Ta Ru Ta Ru Ta Ru Ta Ru Ta Ru Ta Ru Ta Ru", "substrate_atoms": 22, "positions_from_the_learned_potential_A": [[0.0, 0.48, 7.98], [2.17, 1.69, 7.25], [2.17, 3.07, 9.48], [0.0, 4.6, 9.65], [0.01, 0.04, 11.8], [2.16, 1.57, 11.71], [2.16, 3.06, 13.91], [0.0, 4.58, 13.91], [0.0, 0.0, 16.07], [2.16, 1.53, 16.07], [2.16, 3.06, 18.23], [0.0, 4.58, 18.23], [0.0, 0.0, 20.39], [2.16, 1.53, 20.39], [2.16, 3.06, 22.55], [0.0, 4.58, 22.55], [0.0, 0.07, 24.61], [2.16, 1.56, 24.76], [2.11, 3.11, 26.86], [4.27, 4.62, 26.77], [0.15, 5.41, 29.19], [1.83, 2.12, 29.41], [1.19, 3.67, 43.15], [3.36, 5.19, 42.88], [3.35, 3.66, 40.78], [1.2, 5.19, 40.8], [1.13, 3.66, 38.48], [3.29, 5.19, 38.48], [3.17, 3.66, 36.11], [1.04, 5.19, 36.29], [0.59, 3.67, 33.88], [2.71, 5.2, 33.75], [2.71, 3.69, 31.37], [0.55, 5.2, 31.76], [1.19, 0.61, 43.15], [3.36, 2.14, 42.88], [3.35, 0.61, 40.78], [1.2, 2.14, 40.8], [1.13, 0.61, 38.48], [3.29, 2.14, 38.48], [3.17, 0.61, 36.11], [1.04, 2.14, 36.27], [0.59, 0.63, 33.89], [2.72, 2.15, 33.69], [2.71, 0.6, 31.38], [0.51, 2.15, 31.7]], "relaxed_positions_A": [[0.0, 0.48, 7.98], [2.17, 1.69, 7.25], [2.17, 3.07, 9.48], [0.0, 4.6, 9.65], [0.01, 0.04, 11.8], [2.16, 1.57, 11.71], [2.16, 3.06, 13.91], [0.0, 4.58, 13.91], [0.0, 0.0, 16.07], [2.16, 1.53, 16.07], [2.16, 3.06, 18.23], [0.0, 4.58, 18.23], [0.0, 0.0, 20.39], [2.16, 1.53, 20.39], [2.16, 3.06, 22.55], [0.0, 4.58, 22.55], [0.01, 0.07, 24.64], [2.16, 1.56, 24.74], [2.1, 3.08, 26.9], [4.26, 4.6, 26.75], [0.27, 5.42, 29.18], [1.85, 2.11, 29.43], [1.16, 3.66, 43.17], [3.33, 5.19, 42.91], [3.32, 3.66, 40.81], [1.17, 5.19, 40.83], [1.1, 3.66, 38.5], [3.26, 5.19, 38.5], [3.15, 3.66, 36.09], [1.03, 5.19, 36.34], [0.6, 3.65, 33.93], [2.72, 5.19, 33.73], [2.72, 3.67, 31.42], [0.53, 5.2, 31.73], [1.16, 0.61, 43.17], [3.33, 2.14, 42.91], [3.32, 0.61, 40.81], [1.17, 2.14, 40.83], [1.1, 0.61, 38.5], [3.26, 2.14, 38.5], [3.15, 0.61, 36.08], [1.03, 2.14, 36.34], [0.6, 0.61, 33.94], [2.72, 2.14, 33.67], [2.73, 0.6, 31.44], [0.49, 2.14, 31.69]], "largest_force_eV_per_A": 0.066}, "notes_on_the_results": {"warnings": ["The Fermi level has reached r²SCAN's own conduction band, whose carriers hold it back, so the barriers are less sure. The edges are read just behind the relaxed atoms.", "A negative barrier's size isn't reliable, since the edges were corrected after the charge had settled, and the k-mesh misses the band's extremum. It means that there is little or no barrier, and that the other is about the gap."]}, "run_times": ["structure search with the learned potential PET-MAD and D3 (46 atoms): 186 s on 16 vCPUs (AMD EPYC).", "r²SCAN+rVV10 potentials and edges of a bulk crystal in our DFT code (2 atoms): 6 s on 16 vCPUs (Intel Xeon).", "HSE06 band edges of a bulk crystal in our DFT code (2 atoms): 11 s on 16 vCPUs (Intel Xeon).", "r²SCAN+rVV10 relaxation of a slab in our DFT code, 3 runs (22 to 46 atoms): 31 to 163 s each on 16 vCPUs (AMD EPYC, Intel Xeon).", "r²SCAN+rVV10 single point of a slab in our DFT code, 3 runs (22 to 46 atoms): 17 to 118 s each on 16 vCPUs (AMD EPYC, Intel Xeon)."]}